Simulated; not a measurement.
{"property": "local vibrational modes of a defect", "host": "hafnon, HfSiO₄", "formula": "HfSiO4", "defect": "Al on a site of Si paired with Al on a site of Si", "symbol": "Al_Si–Al_Si", "charge": "0", "space_group_of_the_host": "I4_1/amd", "series": ["Local modes of Al on a site of Si paired with another defect, in hafnon, HfSiO₄", "Local modes of Al_Si–Al_Si in hafnon, HfSiO₄, by charge", "Local modes of Al_Si–Al_Si(0) across hosts"], "method": "Every value is calculated by DFT, and not measured, in the plane-wave PAW program VASP 6.6.1, and is in the meta-GGA r²SCAN unless it's under another method's name. The cell has 96 sites, on the lattice of r²SCAN in our DFT code, with one mean-value k-point, a cutoff of 500 eV and the PAW files Al, Hf_sv_GW, O_GW_new and Si. Each run began with a rough one in PBEsol. The form and spin that it starts from were the lowest at this charge in HSE06, in a search of many sites, shapes and spins in our DFT code, on an earlier build, in which this charge is stable for some Fermi levels. That leaves out states whose carrier spreads into the host's bands. Such a search misses a lower form in about 4% of cases. r²SCAN relaxed that start, and moved each light atom (Al#2 and O#1) by ±0.02 Å along three axes. The other force constants began as the perfect supercell's in r²SCAN, with guessed springs for new bonds. Those that a local mode needs were then calculated, by further moves along it, until at least 95% of it lay along calculated moves. That analysis is by our own code. To compare methods, the screened hybrid HSE06 and the GGAs PBEsol and RPBE were each set to relax the defect in that cell, and to move one light atom there along its stiffest axis. All keep that one lattice. Each method's own would change its values. There is no dispersion term, spin–orbit coupling, temperature or zero-point expansion of the lattice.", "lab_check": "For modes of heavier atoms, r²SCAN passed a check against 45 measured lines in semiconductors, with none in an oxide. It found no mode for one. Its harmonic values of the rest were 2.0% off on average and 9% at worst, and its changes between defects in one host were 8% off, with the right sign in 269 of the 270 that were over 3%. HSE06 was about 2% off, and PBEsol and RPBE 3 to 4% too low. Over both H and heavier atoms, 45 isotope shifts were 4.6% off. Most of the measured lines were read in abstracts, reviews and tables, and no mode in a gap of the host's bands was among them.", "known_error": "In 95 defects in oxides, nitrides and other crystals with wide gaps, a cell of about twice this size changed local modes by 0.5% on average and 2.6% at most, but for one that relaxed otherwise. A 2×2×2 k-mesh changed those of about 120 defects by 0.2% on average and 3% at most. Harder PAW files at 950 eV changed 115 defects' modes by 0.5% on average and 7% at most. Moving every atom changed three defects' by at most 0.2%. A mode near a band's edge can count as local in one cell and not in another, and one can be missed if it's weakly localised, above all in a gap, or if it lies mostly on a displaced neighbour. Under 1,000 cm⁻¹ HSE06's values, which come from its forces, are now and then rough. ", "definitions": "A local mode here lies outside the perfect crystal's phonon bands (over 1% above their top, or in a gap and 2.5% clear of them), and has at least 30% of its kinetic energy on the light atoms and their neighbours. The defect's other atoms may have modes of their own, which are given apart, and only where they were calculated and lie over 2% above the bands. The point group is that of the atoms within about 3 Å of the defect, to 0.05 Å. Modes that it makes degenerate are given as one, at their mean, since the cell's shape and its k-points can split them, and can lower the point group too. Wavenumbers are harmonic unless they're called anharmonic, and are for each element's commonest isotope. Whether a mode shows in infrared absorption or Raman scattering isn't calculated. A light atom's force constants and own wavenumbers are with every other atom held, along its three principal axes, and aren't lines of a spectrum. Its quartiles are those of the wavenumbers among which its kinetic energy along that axis is shared once all atoms move. Inside the host's bands these are rough, since they rest mostly on the perfect crystal's force constants, and are no sharp lines. A small v is a vacancy.", "structure_in_r²SCAN": {"shape": "One Al lies on a 4-fold site of Si, with 4 O at 1.70 to 1.85 Å. One Al lies on a 4-fold site of Si, with 4 O at 1.69 to 1.85 Å. Those two atoms are 3.51 Å apart. Of the host's other atoms, these have drawn together: O–O from 2.83 to 1.49 Å. Of the host's other atoms, these have drawn apart: O–Hf from 2.26 to 3.13 Å.", "point_group": "C1", "atoms_Å": {"O#1": "0.000 0.000 0.000", "Al#2": "-1.292 -0.497 1.232", "O#3": "-0.604 1.030 -0.885", "O#4": "-1.199 0.709 2.422", "O#5": "-2.401 -0.702 -0.042", "O#6": "-1.052 -1.800 2.317", "Hf#7": "2.224 -0.536 -0.329", "Hf#8": "-1.222 -0.740 -1.871", "Al#9": "-1.032 2.699 -0.203"}, "largest_force_left_eV/Å": 0.008}, "electrons_in_r²SCAN": {"net_spin_μB": 0, "least_gap_within_one_spin_at_the_k_point_eV": 3.4, "energies_of_other_net_spins_above_it_unrelaxed_eV": {"2 μB": 3.43}}, "top_of_the_host's_phonon_bands_in_r²SCAN": "1117 cm⁻¹, from the force constants of a perfect cell of 180 sites. Those lack the long-range field of the longest longitudinal optical waves, which may lie higher, or in a gap. Without that field a gap among the optical bands can also close, and a mode in it then isn't listed.", "local_modes": "In r²SCAN none was found about Al#2 and O#1, whose motion is shared among the host's own modes, or only weakly localised.", "light_atoms_in_r²SCAN": [{"atom": "Al#2", "neighbours_Å": {"O#4": 1.697, "O#5": 1.701, "O#6": 1.713, "O#1": 1.853}, "principal_axes": [{"axis": "0.31 0.13 0.94", "force_constant_eV/Å²": 48.4, "own_wavenumber_cm⁻¹": 699, "quartiles_cm⁻¹": [410, 600, 960]}, {"axis": "0.03 0.99 -0.15", "force_constant_eV/Å²": 29.6, "own_wavenumber_cm⁻¹": 546, "quartiles_cm⁻¹": [350, 390, 840]}, {"axis": "0.95 -0.07 -0.30", "force_constant_eV/Å²": 16.8, "own_wavenumber_cm⁻¹": 411, "quartiles_cm⁻¹": [250, 310, 400]}]}, {"atom": "O#1", "neighbours_Å": {"O#3": 1.486, "Al#2": 1.853, "Hf#7": 2.311, "Hf#8": 2.354}, "principal_axes": [{"axis": "0.14 0.55 -0.82", "force_constant_eV/Å²": 24.4, "own_wavenumber_cm⁻¹": 644, "quartiles_cm⁻¹": [280, 670, 870]}, {"axis": "0.95 -0.32 -0.05", "force_constant_eV/Å²": 21.6, "own_wavenumber_cm⁻¹": 606, "quartiles_cm⁻¹": [370, 640, 680]}, {"axis": "-0.28 -0.77 -0.57", "force_constant_eV/Å²": 6.74, "own_wavenumber_cm⁻¹": 339, "quartiles_cm⁻¹": [260, 310, 390]}]}], "own_wavenumber_of_Al#2_along_its_stiffest_axis": {"by_method_cm⁻¹": {"r²SCAN": 699, "HSE06": 695, "PBEsol": 685, "RPBE": 693}, "methods'_range_as_%_of_their_mean": 2.0}, "bonds_by_method_Å": {"mean from Al#2 to O#4, O#5 and O#6": {"r²SCAN": 1.704, "HSE06": 1.704, "PBEsol": 1.71, "RPBE": 1.705}, "O#1–O#3": {"r²SCAN": 1.486, "HSE06": 1.451, "PBEsol": 1.473, "RPBE": 1.495}}, "host_crystal": {"primitive_cell_Å": ["3.2906 3.2906 2.9854", "-3.2906 -3.2906 2.9854", "3.2906 -3.2906 -2.9854"], "supercell_matrices": {"96 sites": [[-2, 0, 0], [0, 0, -2], [-2, -2, -2]]}}, "run_times": ["r²SCAN relaxation, force constants and local modes, in VASP, in the small cell (96 atoms): 10,759 s on 16 vCPUs (AMD EPYC).", "HSE06 relaxation and displacements, in VASP, in the small cell (96 atoms): 2,697 s on 32 vCPUs (AMD EPYC).", "PBEsol relaxation and displacements, in VASP, in the small cell (96 atoms): 618 s on 16 vCPUs (AMD EPYC).", "RPBE relaxation and displacements, in VASP, in the small cell (96 atoms): 663 s on 16 vCPUs (AMD EPYC).", "r²SCAN single point at another spin, in VASP, in the small cell (96 atoms): 313 s on 16 vCPUs (AMD EPYC)."]}